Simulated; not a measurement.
{"series": "Pt clusters on bare GaAs(110)", "what_changes": "the number of atoms", "about": "These values are gathered from the members' own records, and the series may have further members that aren't given here. A pair of members is compared in the methods that have both. The methods disagree on it if two put it in opposite orders, each by more than any stated margin, and it's otherwise too close to tell if one is within that margin. Signs are counted likewise. A percentage is null where the mean size is within the margin. Agreement between methods doesn't show that they're right.", "quantities": [{"quantity": "energy per atom over the bulk metal, in eV", "methods_and_checks": ["Slab DFT in our DFT code, on the lowest flat and heaped clusters that a search with learned potentials and DFT found. Each semilocal method relaxed those, and any hybrid's or VASP's values are single points. A positive binding is a gain. One that breaks or much stretches a bond of the slab counts as reacted, and is used only where no other was found, or where most clusters react. A cluster is heaped if an atom sits on top of others, or stands over 1.2 Å above one and clearly further from the slab, so an upright one counts. Any other is called flat, and can be tilted, puckered or even three-dimensional. Either may be a saddle. This method missed our own marks against measurements. In r²SCAN+rVV10, dimers' binding on metals had a median error of 47% (0.09 eV; always guessing the measured median gives 34%), too strong in 6 of 14, with the right sign in 10 of 11 changes over 0.1 eV. Lone atoms' binding, nearly all on metals, had a median error of 26% (0.53 eV; always guessing the measured median gives 15%), too strong in 21 of 26, with the right sign in 48 of 62 changes over 0.1 eV. Whether the flat cluster of six is the lower gave the observed wetting in 50 of 59 pairs, and wrongly said 'wets' in 9 and 'does not wet' in 0, while guessing that metals alone are wetted gets 50. No nitride, silica or passivated face was among these. The search can miss a form's lowest cluster, and the slab, its mesh or a sheet's cell can be too small. A search of twice the effort from another seed, on 25 random pairs whose surface mostly stays intact, ended over 0.1 eV lower for 8 of 129 structures and as much higher for 1 (by at most 1.2 eV, or 11% of that one's binding against free atoms). It found 6 forms that the first hadn't, and missed 3. With a denser mesh (and a metal one layer thicker) or a wider sheet, the binding per atom of 12 clusters of four against free atoms moved by at most 0.09 eV (2%). Heaped less flat moved by at most 0.11 eV (10% of its mean size), but for one case whose new search missed the lowest heap, by 2.0 eV."], "members": [{"member": "2 atoms", "note": "The surface reacts, and a lower structure may well have been missed.", "r²SCAN+rVV10": 0.87, "PBEsol": 0.74, "rev-vdW-DF2": 0.77}, {"member": "3 atoms", "note": "The surface reacts, and a lower structure may well have been missed.", "r²SCAN+rVV10": 0.44, "PBEsol": 0.22, "rev-vdW-DF2": 0.27}], "agreement": {"margin": 0.04, "all methods": {"on_each_member's_sign": {"agree": 2, "disagree": 0}, "on_each_pair's_order": {"agree": 1, "disagree": 0}}, "PBEsol against r²SCAN+rVV10": {"on_each_member's_sign": {"agree": 2, "disagree": 0}, "on_each_pair's_order": {"agree": 1, "disagree": 0}, "mean_difference": -0.175, "mean_absolute_difference_as_percent_of_the_mean_size": 26.7, "mean_absolute_difference_in_changes_between_members_as_percent_of_their_mean_size": 20.9}, "rev-vdW-DF2 against r²SCAN+rVV10": {"on_each_member's_sign": {"agree": 2, "disagree": 0}, "on_each_pair's_order": {"agree": 1, "disagree": 0}, "mean_difference": -0.135, "mean_absolute_difference_as_percent_of_the_mean_size": 20.6, "mean_absolute_difference_in_changes_between_members_as_percent_of_their_mean_size": 16.3}}}]}